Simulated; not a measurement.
{"series": "Thermal ALD from NiCl2 and Si2H6", "what_changes": "the film or its face", "about": "These values are gathered from the members' own records, and the series may have further members that aren't given here. A pair of members is compared in the methods that have both. The methods disagree on it if two put it in opposite orders, each by more than any stated margin, and it's otherwise too close to tell if one is within that margin. Signs are counted likewise. A percentage is null where the mean size is within the margin. Agreement between methods doesn't show that they're right.", "quantities": [{"quantity": "the lowest temperature at which the film grows, limited or not, in K", "methods_and_checks": ["Our own mean-field simulations of thermal ALD on one face of the film, every 25 °C from 50 to 650 °C, with rate constants from plane-wave DFT: rev-vdW-DF2's structures and vibrations, and each functional's single points. Doses are 10 Pa of the precursor for 2 s and 100 Pa of each co-reactant for 10 s. optB88-vdW is close kin to rev-vdW-DF2, and RPBE has no dispersion, which can give a molecule a false barrier to landing. The model has only the film's own surface and buries free carbon only where a quantity says so, so it can miss the decomposition that ends a real window. It assumes that by-products never return, so that an uphill cycle can run, that a dose of Si or B limits itself, and that just one layer of a compound film can react in a cycle, and mixes freely. It also assumes that H and a co-reactant's own species don't crowd the precursor's, though in DFT's layers they do. Many windows rest on that, so a note gives rev-vdW-DF2's value with shared crowding where it differs. Each cycle has its own list of steps, whose choice can change a carbon-bearing precursor's growth hundreds of times, and decide whether there is any. A full layer can jam, since a step's products need their whole size in it, which can give a false lack of growth. Growth can be very sensitive to those sizes: making one residue 7% smaller cut one cycle's a hundredfold, and giving fragments that differ only in H their own sizes, in place of one, moved some onsets by over 200 K, in several functionals alike. Growth counts as the film's where it's near its composition, the precursor doesn't go on depositing with its residues, and no one foreign solid stays favoured, with over one atom a nm² of its foreign elements on the face, through all the doses (in unlimited growth, the precursor's) of the last cycle, or of most of the last ones where they swing. One usually is after some dose, so a real film may be impure. Growth doesn't count as self-limited where a longer dose of the precursor, or of a co-reactant with Al or Zn, was found to raise the deposit steeply, to several layers. All four functionals put every checked deposition from a halide, a carbonyl or RuO4 too far uphill, by about half of its enthalpy's mean size, so a lack of growth, or etching, may be false even where they agree. This model missed our pass mark against published processes (70% of each outcome right, and temperatures within 50 K, better than guessing their median and 75% in order). So did an earlier version, whose cases guided its changes. It ran at its own doses, on flat faces, and is fitted to no case, but wasn't built blind to any. Growth counted, self-limited or not, at any temperature that the paper tried, unless one foreign solid stayed favoured. The figures are rev-vdW-DF2's. Its new cases are too few for a pass. Of 6 processes that grew the metal, it grew it in 3, but all of those are just old cases with one more dose. In 6 that grew an oxide or a nitride, it grew no metal, but nothing else either. For 7 precursors, its temperatures of decomposition were a mean 219 K from the published ones (42% of the absolute temperature; +162 K with its sign), or 120 K (23%; +40 K) if their carbon can become graphite, against 85 K for guessing their median. Many of the published ones are only upper bounds, and one is disputed. On the old cases, which are no test of the changes, it grew the metal in 19 of the 24 that did (RPBE in 4, and rev-vdW-DF2 in 2 if every adsorbate crowds every other), and wrongly in 3 of the 11 that didn't. It was off by 78 K (16%; +58 K) in 18 lowest reported temperatures of growth, against 47 K for guessing, and by 267 K (50%; +255 K) in 8 of decomposition, or 126 K (24%; +37 K) with graphite, against 86 K. Temperatures outside 50 to 650 °C count as those ends, and without graphite 9 of the 15 precursors didn't decompose below 650 °C. Most of the processes that grew the metal burn the ligands of Ru, Rh or Ir, and none confirms the model's growth from a chloride, or of a silicide or an aluminide. The model also missed our pass mark on published processes for Co, Cu, Ni, Pt, W and four nitrides, with no silicide or aluminide among them. They were listed beforehand, but the model was then changed after runs on closely related cycles, and a few weren't calculated. In rev-vdW-DF2 it grew the metal in 13 of 15 that did (7 if every adsorbate crowds every other, and 4 in RPBE), though two of those were only a Cu precursor's own decomposition. The count stayed at 13 until more of nitrogen's steps were added, which made it 14, but that came after these results had been seen, so the gain is no test. It grew the metal in just 2 of 12 more that had been set aside as poorer tests. It grew a conducting nitride in 2 of 10 that did, and only from 450 °C. Of 28 that gave an oxide, another nitride or nothing, it wrongly grew the conductor in 11 (4 with that crowding), and nothing in 14. With O₂ or O₃ as the only co-reactant, all 12 processes of Co, Cu, Ni and W really gave oxides, but it gave the metal in 7. It was off by a mean 122 K (23% of the absolute temperature; +89 K with its sign) in 11 lowest reported temperatures of growth, most of all on the nitrides, against 79 K for guessing their median. In 11 temperatures of decomposition, many only bounds and none on Cu or Ni, it was off by 264 K (51%; +264 K), or 135 K (26%; +84 K) with graphite, against 66 K. Those figures count as 650 °C the 2 that didn't grow below that, and the 7 that didn't decompose (1 with graphite)."], "members": [{"member": "Ni(111)", "note": "With shared crowding, 723 K. The cycles already deposit from 323 K in rev-vdW-DF2 (solid Ni2Si), 323 K in r²SCAN+rVV10 (solid Ni2Si), 323 K in optB88-vdW (solid NiSi) and 323 K in RPBE (solid Ni2Si), and only the favouring of that solid keeps this from counting. How much of it would form wasn't calculated. At 300 °C rev-vdW-DF2 favours solid NiSi after Si2H6, by 0.80 eV an atom. The model keeps such atoms on top, for another dose to remove, so a real film may be less pure, or that solid. For this halide the functionals may err downhill. rev-vdW-DF2's enthalpy of NiCl2(g) → Ni(s) + Cl2(g) at 25 °C is 0.29 eV, 63% under CCSD(T)'s 0.78 (which uses the metal's measured sublimation), and optB88-vdW's is near it. So their growth, above all by the precursor alone, may be false or begin too cold. In rev-vdW-DF2 NiCl2's dose is over 10,000 times its vapour pressure at 50 to 275 °C, so it would probably just condense there. The model doesn't let it, so any growth there may be false.", "rev-vdW-DF2": 448.0, "r²SCAN+rVV10": 498.0, "optB88-vdW": 448.0, "RPBE": 498.0}, {"member": "NiSi(010)", "note": "None up to 923 K in rev-vdW-DF2. Perhaps lower in r²SCAN+rVV10 and optB88-vdW. At 50 °C in r²SCAN+rVV10; 50 °C in optB88-vdW; 75 and 275 to 350 °C in RPBE the deposit's ratio of Si to Ni is over an eighth off 1, so some or all of it is another silicide or the metal, though it counts as NiSi. For this halide the functionals may err downhill. rev-vdW-DF2's enthalpy of NiCl2(g) → Ni(s) + Cl2(g) at 25 °C is 0.29 eV, 63% under CCSD(T)'s 0.78 (which uses the metal's measured sublimation), and optB88-vdW's is near it. So their growth, above all by the precursor alone, may be false or begin too cold. Any metal from the precursor by itself grows at this compound face's rates, though it would soon cover the face, so such growth may be false. In rev-vdW-DF2 NiCl2's dose is over 10,000 times its vapour pressure at 50 to 275 °C, so it would probably just condense there. The model doesn't let it, so any growth there may be false. In rev-vdW-DF2 at 50 to 400 °C a dose converts or removes nearly all of the main solid in the one layer within reach, so with a deeper reach it might go on. Near or below the simulated amounts of Ni*, DFT's layers rebuild the face or react, so their saturation is unsure, and a real face may go on reacting.", "r²SCAN+rVV10": 323.0, "optB88-vdW": 323.0, "RPBE": 348.0}, {"member": "NiSi(111)", "note": "None up to 923 K in optB88-vdW. With shared crowding, none. At 175 °C rev-vdW-DF2 favours solid NiCl2 after NiCl2, by 0.10 eV an atom. The model keeps such atoms on top, for another dose to remove, so a real film may be less pure, or that solid. At 175 °C in rev-vdW-DF2; 575 °C in RPBE the deposit's ratio of Si to Ni is over an eighth off 1, so some or all of it is another silicide or the metal, though it counts as NiSi. For this halide the functionals may err downhill. rev-vdW-DF2's enthalpy of NiCl2(g) → Ni(s) + Cl2(g) at 25 °C is 0.29 eV, 63% under CCSD(T)'s 0.78 (which uses the metal's measured sublimation), and optB88-vdW's is near it. So their growth, above all by the precursor alone, may be false or begin too cold. Any metal from the precursor by itself grows at this compound face's rates, though it would soon cover the face, so such growth may be false. In rev-vdW-DF2 NiCl2's dose is over 10,000 times its vapour pressure at 50 to 275 °C, so it would probably just condense there. The model doesn't let it, so any growth there may be false. Whether the film grows up to 400 °C in rev-vdW-DF2 is reversed if a metal atom can join or leave the film with one halogen, as at a kink. In rev-vdW-DF2 at 175 to 400 °C a dose converts or removes nearly all of the main solid in the one layer within reach, so with a deeper reach it might go on.", "rev-vdW-DF2": 448.0, "r²SCAN+rVV10": 473.0, "RPBE": 848.0}, {"member": "NiSi₂(111)", "note": "None up to 923 K in RPBE. With shared crowding, none. For this halide the functionals may err downhill. rev-vdW-DF2's enthalpy of NiCl2(g) → Ni(s) + Cl2(g) at 25 °C is 0.29 eV, 63% under CCSD(T)'s 0.78 (which uses the metal's measured sublimation), and optB88-vdW's is near it. So their growth, above all by the precursor alone, may be false or begin too cold. Any metal from the precursor by itself grows at this compound face's rates, though it would soon cover the face, so such growth may be false. In rev-vdW-DF2 NiCl2's dose is over 10,000 times its vapour pressure at 50 to 275 °C, so it would probably just condense there. The model doesn't let it, so any growth there may be false. Near or below the simulated amounts of Ni* and Cl*, DFT's layers rebuild the face or react, so their saturation is unsure, and a real face may go on reacting.", "rev-vdW-DF2": 448.0, "optB88-vdW": 448.0}, {"member": "δ-Ni₂Si(100)", "note": "None up to 923 K in r²SCAN+rVV10 and optB88-vdW. Perhaps lower in rev-vdW-DF2 and RPBE. With shared crowding, none. The cycles already deposit from 323 K in r²SCAN+rVV10 (solid NiCl2), and only the favouring of that solid keeps this from counting. How much of it would form wasn't calculated. For this halide the functionals may err downhill. rev-vdW-DF2's enthalpy of NiCl2(g) → Ni(s) + Cl2(g) at 25 °C is 0.29 eV, 63% under CCSD(T)'s 0.78 (which uses the metal's measured sublimation), and optB88-vdW's is near it. So their growth, above all by the precursor alone, may be false or begin too cold. Any metal from the precursor by itself grows at this compound face's rates, though it would soon cover the face, so such growth may be false. In rev-vdW-DF2 NiCl2's dose is over 10,000 times its vapour pressure at 50 to 275 °C, so it would probably just condense there. The model doesn't let it, so any growth there may be false. Growth counts as self-limited at 450 to 650 °C in RPBE, though it's unlimited at a lower temperature. Only thresholds tell the two apart, so it may still rise in step with the dose. In rev-vdW-DF2 at 75 to 400 °C a dose converts or removes nearly all of the main solid in the one layer within reach, so with a deeper reach it might go on. Near or below the simulated amounts of Si*, DFT's layers rebuild the face or react, so their saturation is unsure, and a real face may go on reacting.", "rev-vdW-DF2": 323.0, "RPBE": 323.0}]}, {"quantity": "the lowest temperature at which the precursor by itself goes on depositing its metal, or a carbide, nitride, oxide or phosphide of it, in K", "methods_and_checks": ["Our own mean-field simulations of thermal ALD on one face of the film, every 25 °C from 50 to 650 °C, with rate constants from plane-wave DFT: rev-vdW-DF2's structures and vibrations, and each functional's single points. Doses are 10 Pa of the precursor for 2 s and 100 Pa of each co-reactant for 10 s. optB88-vdW is close kin to rev-vdW-DF2, and RPBE has no dispersion, which can give a molecule a false barrier to landing. The model has only the film's own surface and buries free carbon only where a quantity says so, so it can miss the decomposition that ends a real window. It assumes that by-products never return, so that an uphill cycle can run, that a dose of Si or B limits itself, and that just one layer of a compound film can react in a cycle, and mixes freely. It also assumes that H and a co-reactant's own species don't crowd the precursor's, though in DFT's layers they do. Many windows rest on that, so a note gives rev-vdW-DF2's value with shared crowding where it differs. Each cycle has its own list of steps, whose choice can change a carbon-bearing precursor's growth hundreds of times, and decide whether there is any. A full layer can jam, since a step's products need their whole size in it, which can give a false lack of growth. Growth can be very sensitive to those sizes: making one residue 7% smaller cut one cycle's a hundredfold, and giving fragments that differ only in H their own sizes, in place of one, moved some onsets by over 200 K, in several functionals alike. Growth counts as the film's where it's near its composition, the precursor doesn't go on depositing with its residues, and no one foreign solid stays favoured, with over one atom a nm² of its foreign elements on the face, through all the doses (in unlimited growth, the precursor's) of the last cycle, or of most of the last ones where they swing. One usually is after some dose, so a real film may be impure. Growth doesn't count as self-limited where a longer dose of the precursor, or of a co-reactant with Al or Zn, was found to raise the deposit steeply, to several layers. All four functionals put every checked deposition from a halide, a carbonyl or RuO4 too far uphill, by about half of its enthalpy's mean size, so a lack of growth, or etching, may be false even where they agree. This model missed our pass mark against published processes (70% of each outcome right, and temperatures within 50 K, better than guessing their median and 75% in order). So did an earlier version, whose cases guided its changes. It ran at its own doses, on flat faces, and is fitted to no case, but wasn't built blind to any. Growth counted, self-limited or not, at any temperature that the paper tried, unless one foreign solid stayed favoured. The figures are rev-vdW-DF2's. Its new cases are too few for a pass. Of 6 processes that grew the metal, it grew it in 3, but all of those are just old cases with one more dose. In 6 that grew an oxide or a nitride, it grew no metal, but nothing else either. For 7 precursors, its temperatures of decomposition were a mean 219 K from the published ones (42% of the absolute temperature; +162 K with its sign), or 120 K (23%; +40 K) if their carbon can become graphite, against 85 K for guessing their median. Many of the published ones are only upper bounds, and one is disputed. On the old cases, which are no test of the changes, it grew the metal in 19 of the 24 that did (RPBE in 4, and rev-vdW-DF2 in 2 if every adsorbate crowds every other), and wrongly in 3 of the 11 that didn't. It was off by 78 K (16%; +58 K) in 18 lowest reported temperatures of growth, against 47 K for guessing, and by 267 K (50%; +255 K) in 8 of decomposition, or 126 K (24%; +37 K) with graphite, against 86 K. Temperatures outside 50 to 650 °C count as those ends, and without graphite 9 of the 15 precursors didn't decompose below 650 °C. Most of the processes that grew the metal burn the ligands of Ru, Rh or Ir, and none confirms the model's growth from a chloride, or of a silicide or an aluminide. The model also missed our pass mark on published processes for Co, Cu, Ni, Pt, W and four nitrides, with no silicide or aluminide among them. They were listed beforehand, but the model was then changed after runs on closely related cycles, and a few weren't calculated. In rev-vdW-DF2 it grew the metal in 13 of 15 that did (7 if every adsorbate crowds every other, and 4 in RPBE), though two of those were only a Cu precursor's own decomposition. The count stayed at 13 until more of nitrogen's steps were added, which made it 14, but that came after these results had been seen, so the gain is no test. It grew the metal in just 2 of 12 more that had been set aside as poorer tests. It grew a conducting nitride in 2 of 10 that did, and only from 450 °C. Of 28 that gave an oxide, another nitride or nothing, it wrongly grew the conductor in 11 (4 with that crowding), and nothing in 14. With O₂ or O₃ as the only co-reactant, all 12 processes of Co, Cu, Ni and W really gave oxides, but it gave the metal in 7. It was off by a mean 122 K (23% of the absolute temperature; +89 K with its sign) in 11 lowest reported temperatures of growth, most of all on the nitrides, against 79 K for guessing their median. In 11 temperatures of decomposition, many only bounds and none on Cu or Ni, it was off by 264 K (51%; +264 K), or 135 K (26%; +84 K) with graphite, against 66 K. Those figures count as 650 °C the 2 that didn't grow below that, and the 7 that didn't decompose (1 with graphite)."], "members": [{"member": "Ni(111)", "note": "For this halide the functionals may err downhill. rev-vdW-DF2's enthalpy of NiCl2(g) → Ni(s) + Cl2(g) at 25 °C is 0.29 eV, 63% under CCSD(T)'s 0.78 (which uses the metal's measured sublimation), and optB88-vdW's is near it. So their growth, above all by the precursor alone, may be false or begin too cold. In rev-vdW-DF2 NiCl2's dose is over 10,000 times its vapour pressure at 50 to 275 °C, so it would probably just condense there. The model doesn't let it, so any growth there may be false.", "rev-vdW-DF2": 598.0, "r²SCAN+rVV10": 923.0, "optB88-vdW": 623.0, "RPBE": 923.0}, {"member": "NiSi(010)", "note": "For this halide the functionals may err downhill. rev-vdW-DF2's enthalpy of NiCl2(g) → Ni(s) + Cl2(g) at 25 °C is 0.29 eV, 63% under CCSD(T)'s 0.78 (which uses the metal's measured sublimation), and optB88-vdW's is near it. So their growth, above all by the precursor alone, may be false or begin too cold. Any metal from the precursor by itself grows at this compound face's rates, though it would soon cover the face, so such growth may be false. In rev-vdW-DF2 NiCl2's dose is over 10,000 times its vapour pressure at 50 to 275 °C, so it would probably just condense there. The model doesn't let it, so any growth there may be false. Near or below the simulated amounts of Ni*, DFT's layers rebuild the face or react, so their saturation is unsure, and a real face may go on reacting.", "rev-vdW-DF2": 448.0, "r²SCAN+rVV10": 923.0, "optB88-vdW": 498.0, "RPBE": 898.0}, {"member": "NiSi(111)", "note": "For this halide the functionals may err downhill. rev-vdW-DF2's enthalpy of NiCl2(g) → Ni(s) + Cl2(g) at 25 °C is 0.29 eV, 63% under CCSD(T)'s 0.78 (which uses the metal's measured sublimation), and optB88-vdW's is near it. So their growth, above all by the precursor alone, may be false or begin too cold. Any metal from the precursor by itself grows at this compound face's rates, though it would soon cover the face, so such growth may be false. In rev-vdW-DF2 NiCl2's dose is over 10,000 times its vapour pressure at 50 to 275 °C, so it would probably just condense there. The model doesn't let it, so any growth there may be false.", "rev-vdW-DF2": 473.0, "r²SCAN+rVV10": 923.0, "optB88-vdW": 498.0, "RPBE": 923.0}, {"member": "NiSi₂(111)", "note": "For this halide the functionals may err downhill. rev-vdW-DF2's enthalpy of NiCl2(g) → Ni(s) + Cl2(g) at 25 °C is 0.29 eV, 63% under CCSD(T)'s 0.78 (which uses the metal's measured sublimation), and optB88-vdW's is near it. So their growth, above all by the precursor alone, may be false or begin too cold. Any metal from the precursor by itself grows at this compound face's rates, though it would soon cover the face, so such growth may be false. In rev-vdW-DF2 NiCl2's dose is over 10,000 times its vapour pressure at 50 to 275 °C, so it would probably just condense there. The model doesn't let it, so any growth there may be false. Near or below the simulated amounts of Ni* and Cl*, DFT's layers rebuild the face or react, so their saturation is unsure, and a real face may go on reacting.", "r²SCAN+rVV10": 923.0, "RPBE": 898.0}, {"member": "δ-Ni₂Si(100)", "note": "For this halide the functionals may err downhill. rev-vdW-DF2's enthalpy of NiCl2(g) → Ni(s) + Cl2(g) at 25 °C is 0.29 eV, 63% under CCSD(T)'s 0.78 (which uses the metal's measured sublimation), and optB88-vdW's is near it. So their growth, above all by the precursor alone, may be false or begin too cold. Any metal from the precursor by itself grows at this compound face's rates, though it would soon cover the face, so such growth may be false. In rev-vdW-DF2 NiCl2's dose is over 10,000 times its vapour pressure at 50 to 275 °C, so it would probably just condense there. The model doesn't let it, so any growth there may be false.", "rev-vdW-DF2": 448.0, "r²SCAN+rVV10": 923.0, "optB88-vdW": 498.0, "RPBE": 898.0}]}, {"quantity": "the width of the film's window of self-limited growth up to 400 °C, in K (25 for each temperature in it)", "methods_and_checks": ["Our own mean-field simulations of thermal ALD on one face of the film, every 25 °C from 50 to 650 °C, with rate constants from plane-wave DFT: rev-vdW-DF2's structures and vibrations, and each functional's single points. Doses are 10 Pa of the precursor for 2 s and 100 Pa of each co-reactant for 10 s. optB88-vdW is close kin to rev-vdW-DF2, and RPBE has no dispersion, which can give a molecule a false barrier to landing. The model has only the film's own surface and buries free carbon only where a quantity says so, so it can miss the decomposition that ends a real window. It assumes that by-products never return, so that an uphill cycle can run, that a dose of Si or B limits itself, and that just one layer of a compound film can react in a cycle, and mixes freely. It also assumes that H and a co-reactant's own species don't crowd the precursor's, though in DFT's layers they do. Many windows rest on that, so a note gives rev-vdW-DF2's value with shared crowding where it differs. Each cycle has its own list of steps, whose choice can change a carbon-bearing precursor's growth hundreds of times, and decide whether there is any. A full layer can jam, since a step's products need their whole size in it, which can give a false lack of growth. Growth can be very sensitive to those sizes: making one residue 7% smaller cut one cycle's a hundredfold, and giving fragments that differ only in H their own sizes, in place of one, moved some onsets by over 200 K, in several functionals alike. Growth counts as the film's where it's near its composition, the precursor doesn't go on depositing with its residues, and no one foreign solid stays favoured, with over one atom a nm² of its foreign elements on the face, through all the doses (in unlimited growth, the precursor's) of the last cycle, or of most of the last ones where they swing. One usually is after some dose, so a real film may be impure. Growth doesn't count as self-limited where a longer dose of the precursor, or of a co-reactant with Al or Zn, was found to raise the deposit steeply, to several layers. All four functionals put every checked deposition from a halide, a carbonyl or RuO4 too far uphill, by about half of its enthalpy's mean size, so a lack of growth, or etching, may be false even where they agree. This model missed our pass mark against published processes (70% of each outcome right, and temperatures within 50 K, better than guessing their median and 75% in order). So did an earlier version, whose cases guided its changes. It ran at its own doses, on flat faces, and is fitted to no case, but wasn't built blind to any. Growth counted, self-limited or not, at any temperature that the paper tried, unless one foreign solid stayed favoured. The figures are rev-vdW-DF2's. Its new cases are too few for a pass. Of 6 processes that grew the metal, it grew it in 3, but all of those are just old cases with one more dose. In 6 that grew an oxide or a nitride, it grew no metal, but nothing else either. For 7 precursors, its temperatures of decomposition were a mean 219 K from the published ones (42% of the absolute temperature; +162 K with its sign), or 120 K (23%; +40 K) if their carbon can become graphite, against 85 K for guessing their median. Many of the published ones are only upper bounds, and one is disputed. On the old cases, which are no test of the changes, it grew the metal in 19 of the 24 that did (RPBE in 4, and rev-vdW-DF2 in 2 if every adsorbate crowds every other), and wrongly in 3 of the 11 that didn't. It was off by 78 K (16%; +58 K) in 18 lowest reported temperatures of growth, against 47 K for guessing, and by 267 K (50%; +255 K) in 8 of decomposition, or 126 K (24%; +37 K) with graphite, against 86 K. Temperatures outside 50 to 650 °C count as those ends, and without graphite 9 of the 15 precursors didn't decompose below 650 °C. Most of the processes that grew the metal burn the ligands of Ru, Rh or Ir, and none confirms the model's growth from a chloride, or of a silicide or an aluminide. The model also missed our pass mark on published processes for Co, Cu, Ni, Pt, W and four nitrides, with no silicide or aluminide among them. They were listed beforehand, but the model was then changed after runs on closely related cycles, and a few weren't calculated. In rev-vdW-DF2 it grew the metal in 13 of 15 that did (7 if every adsorbate crowds every other, and 4 in RPBE), though two of those were only a Cu precursor's own decomposition. The count stayed at 13 until more of nitrogen's steps were added, which made it 14, but that came after these results had been seen, so the gain is no test. It grew the metal in just 2 of 12 more that had been set aside as poorer tests. It grew a conducting nitride in 2 of 10 that did, and only from 450 °C. Of 28 that gave an oxide, another nitride or nothing, it wrongly grew the conductor in 11 (4 with that crowding), and nothing in 14. With O₂ or O₃ as the only co-reactant, all 12 processes of Co, Cu, Ni and W really gave oxides, but it gave the metal in 7. It was off by a mean 122 K (23% of the absolute temperature; +89 K with its sign) in 11 lowest reported temperatures of growth, most of all on the nitrides, against 79 K for guessing their median. In 11 temperatures of decomposition, many only bounds and none on Cu or Ni, it was off by 264 K (51%; +264 K), or 135 K (26%; +84 K) with graphite, against 66 K. Those figures count as 650 °C the 2 that didn't grow below that, and the 7 that didn't decompose (1 with graphite)."], "members": [{"member": "Ni(111)", "note": "With shared crowding, 0 K. At 300 °C rev-vdW-DF2 favours solid NiSi after Si2H6, by 0.80 eV an atom. The model keeps such atoms on top, for another dose to remove, so a real film may be less pure, or that solid. For this halide the functionals may err downhill. rev-vdW-DF2's enthalpy of NiCl2(g) → Ni(s) + Cl2(g) at 25 °C is 0.29 eV, 63% under CCSD(T)'s 0.78 (which uses the metal's measured sublimation), and optB88-vdW's is near it. So their growth, above all by the precursor alone, may be false or begin too cold. In rev-vdW-DF2 NiCl2's dose is over 10,000 times its vapour pressure at 50 to 275 °C, so it would probably just condense there. The model doesn't let it, so any growth there may be false.", "r²SCAN+rVV10": 200.0, "RPBE": 200.0}, {"member": "NiSi(010)", "note": "At 50 °C in r²SCAN+rVV10; 50 °C in optB88-vdW; 75 and 275 to 350 °C in RPBE the deposit's ratio of Si to Ni is over an eighth off 1, so some or all of it is another silicide or the metal, though it counts as NiSi. For this halide the functionals may err downhill. rev-vdW-DF2's enthalpy of NiCl2(g) → Ni(s) + Cl2(g) at 25 °C is 0.29 eV, 63% under CCSD(T)'s 0.78 (which uses the metal's measured sublimation), and optB88-vdW's is near it. So their growth, above all by the precursor alone, may be false or begin too cold. Any metal from the precursor by itself grows at this compound face's rates, though it would soon cover the face, so such growth may be false. In rev-vdW-DF2 NiCl2's dose is over 10,000 times its vapour pressure at 50 to 275 °C, so it would probably just condense there. The model doesn't let it, so any growth there may be false. In rev-vdW-DF2 at 50 to 400 °C a dose converts or removes nearly all of the main solid in the one layer within reach, so with a deeper reach it might go on. Near or below the simulated amounts of Ni*, DFT's layers rebuild the face or react, so their saturation is unsure, and a real face may go on reacting.", "rev-vdW-DF2": 0.0, "RPBE": 300.0}, {"member": "NiSi(111)", "note": "With shared crowding, 0 K. At 175 °C rev-vdW-DF2 favours solid NiCl2 after NiCl2, by 0.10 eV an atom. The model keeps such atoms on top, for another dose to remove, so a real film may be less pure, or that solid. At 175 °C in rev-vdW-DF2; 575 °C in RPBE the deposit's ratio of Si to Ni is over an eighth off 1, so some or all of it is another silicide or the metal, though it counts as NiSi. For this halide the functionals may err downhill. rev-vdW-DF2's enthalpy of NiCl2(g) → Ni(s) + Cl2(g) at 25 °C is 0.29 eV, 63% under CCSD(T)'s 0.78 (which uses the metal's measured sublimation), and optB88-vdW's is near it. So their growth, above all by the precursor alone, may be false or begin too cold. Any metal from the precursor by itself grows at this compound face's rates, though it would soon cover the face, so such growth may be false. In rev-vdW-DF2 NiCl2's dose is over 10,000 times its vapour pressure at 50 to 275 °C, so it would probably just condense there. The model doesn't let it, so any growth there may be false. Whether the film grows up to 400 °C in rev-vdW-DF2 is reversed if a metal atom can join or leave the film with one halogen, as at a kink. In rev-vdW-DF2 at 175 to 400 °C a dose converts or removes nearly all of the main solid in the one layer within reach, so with a deeper reach it might go on.", "optB88-vdW": 0.0, "RPBE": 0.0}, {"member": "NiSi₂(111)", "note": "With shared crowding, 0 K. For this halide the functionals may err downhill. rev-vdW-DF2's enthalpy of NiCl2(g) → Ni(s) + Cl2(g) at 25 °C is 0.29 eV, 63% under CCSD(T)'s 0.78 (which uses the metal's measured sublimation), and optB88-vdW's is near it. So their growth, above all by the precursor alone, may be false or begin too cold. Any metal from the precursor by itself grows at this compound face's rates, though it would soon cover the face, so such growth may be false. In rev-vdW-DF2 NiCl2's dose is over 10,000 times its vapour pressure at 50 to 275 °C, so it would probably just condense there. The model doesn't let it, so any growth there may be false. Near or below the simulated amounts of Ni* and Cl*, DFT's layers rebuild the face or react, so their saturation is unsure, and a real face may go on reacting.", "RPBE": 0.0}, {"member": "δ-Ni₂Si(100)", "note": "With shared crowding, 0 K. For this halide the functionals may err downhill. rev-vdW-DF2's enthalpy of NiCl2(g) → Ni(s) + Cl2(g) at 25 °C is 0.29 eV, 63% under CCSD(T)'s 0.78 (which uses the metal's measured sublimation), and optB88-vdW's is near it. So their growth, above all by the precursor alone, may be false or begin too cold. Any metal from the precursor by itself grows at this compound face's rates, though it would soon cover the face, so such growth may be false. In rev-vdW-DF2 NiCl2's dose is over 10,000 times its vapour pressure at 50 to 275 °C, so it would probably just condense there. The model doesn't let it, so any growth there may be false. Growth counts as self-limited at 450 to 650 °C in RPBE, though it's unlimited at a lower temperature. Only thresholds tell the two apart, so it may still rise in step with the dose. In rev-vdW-DF2 at 75 to 400 °C a dose converts or removes nearly all of the main solid in the one layer within reach, so with a deeper reach it might go on. Near or below the simulated amounts of Si*, DFT's layers rebuild the face or react, so their saturation is unsure, and a real face may go on reacting.", "r²SCAN+rVV10": 0.0, "optB88-vdW": 0.0}]}]}